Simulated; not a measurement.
{"material": "Cmcm TiSi₂(021) on I4/mmm Dy₂O₂Te(103)", "family": "metals on semiconductors and insulators", "design": {"substrate": "Dy2O2Te", "film": "TiSi2 Cmcm", "fit": 1}, "method": "One abrupt interface between two stoichiometric slabs in vacuum, at 0 K, with the film strained to the substrate. Indices are on the axes of each space group's standard setting. Each crystal was relaxed beforehand in r²SCAN+rVV10 in VASP. The learned potential PET-MAD ranked its faces and endings, and with D3 chose the arrangement, and but for magnetic metals and some other magnets set the film's thinning and inner displacements and each slab's far face, which DFT holds as they are. r²SCAN+rVV10 in our DFT code (PAW, 480 eV, dipole correction) relaxed up to 6 Å on each side of the interface, and the same atoms of each slab alone, for up to three pairs of endings. The values are those of the pair with the highest work of separation less the cost of its two cuts, which is the potential's less what the bare slabs gain in DFT. Band edges are those of the unstrained bulk crystals in HSE06, plus any spin–orbit shift from r²SCAN in VASP, lined up by the atoms' potentials in each slab's middle, and followed to the interface along any field there.", "check_against_measurements": {"summary": "The barriers were compared with published measurements on 249 pairs, whatever face was measured and with a pair's two barriers related by its measured gap, and were 0.45 eV off for electrons and 0.53 for holes (root mean square), with the largest misses on wide gaps. Their differences between two substrates under one metal beat predicting none, though for electrons only narrowly without the gaps of over 5 eV, but those between two metals on one substrate didn't: they were 0.44 eV off against 0.38, though 70% of those measured at 0.2 eV or more had the right sign. The works were compared with those of 62 pairs, mostly from liquid drops on ceramics or glass and then raised by 28% (the median by which the solid metals' calculated surface energies exceed their liquids' measured surface tensions), and were 0.76 J/m² too high on average, most of all on nitrides, SiC and diamond, and their differences were worse than predicting none (1.04 against 0.54 J/m²). The dipole is unchecked. Where two metals' barriers were calculated to differ by 0.65 eV or more, the measured difference was typically a third of that, so a ranking of metals is the calculation's, and may not hold in real contacts. The 25 electron barriers that were calculated at 0.6 eV or less, with 1.5 eV or more for holes, were 0.5 eV too low on average. About a fifth of the library was added after this comparison: most of its magnets, ordered alloys and semimetals, every crystal of over 24 atoms, and those with Pr, Nd or a noble gas. Eleven electron barriers with those metals, seven of them Cr's, were then 0.77 eV off, or 0.43 without Cr on BN, which was 2.2 eV too low. Three more were stopped unfinished.", "properties": {"electron barrier": {"bar": "missed, with an error in a change of substrate of 0.63 eV, against a bar of 0.40 and 1.31 for predicting no change", "least_change_taken_as_resolved": "0.65 eV"}, "hole barrier": {"bar": "missed, with an error in a change of substrate of 0.80 eV, against a bar of 0.40 and 1.71 for predicting no change", "least_change_taken_as_resolved": "0.8 eV"}}, "failed": {"a barrier's change between two metals on one substrate": "an error of 0.44 eV, against a bar of 0.40 and 0.38 for predicting no change", "work of separation": "an error in a change of 1.04 J/m², against a bar of 0.45 and 0.54 for predicting no change"}}, "known_limit": "Against measurements of liquid metals on crystals with a gap, this method's works of separation did worse than predicting no change. They are those of ideal, clean faces, and can be many times the measured ones, above all on diamond, SiC and nitrides. Where our DFT code holds a lanthanide's 4f shell in the core, it uses pslibrary's PAW files with an added f projector. That projector was set by agreement with VASP, so a repeat in VASP isn't wholly independent.", "warnings": ["The 4f electrons of Dy are held in the core, as for a trivalent atom, by pslibrary's PAW files with an added f projector that was set by agreement with VASP.", "Nothing tests how far the two crystals would react in time, or whether this interface could be grown. Other faces, endings or oxygen contents can give very different values."], "substrate": {"formula": "Dy2O2Te", "space_group": "I4/mmm", "lattice_lengths_A": [3.899, 3.899, 12.369], "face": "(103)", "cells_in_the_ending": 1, "outer_planes_before_relaxing": "O, Dy₂Te at 0.7 Å, O at 1.4 Å, O at 2.8 Å", "on_the_relaxed_bare_face": "each element's outermost atom lies at a depth of 0.0 Å for O, 0.6 Å for Te and 0.7 Å for Dy", "hse06_gap_eV": 1.67, "r2scan_rvv10_gap_without_spin_orbit_coupling_eV": 1.45, "spin_orbit_coupling_included": true, "bare_ionisation_energy_eV": 4.57, "bare_electron_affinity_eV": 2.9}, "film": {"formula": "TiSi2", "space_group": "Cmcm", "lattice_lengths_A": [3.522, 13.501, 3.563], "face": "(021)", "cells_in_the_ending": 1, "outer_planes_before_relaxing": "Si, Si at 0.4 Å, Ti₂ at 1.2 Å, Si at 1.9 Å", "on_the_relaxed_bare_face": "each element's outermost atom lies at a depth of 0.0 Å for Si and 1.0 Å for Ti", "note": "The lattice lengths are the unstrained crystal's, and the bare levels the strained film's.", "bare_work_function_eV": 4.89}, "fit": "5 cells of TiSi₂(021) on 4 of Dy₂O₂Te(103), with [1-12] along [010], in 132.7 Å² and 280 atoms; the film is strained by −0.4% and −0.9% in the plane and +0.5% along its normal", "values": {"electron_barrier_eV": 0.49, "hole_barrier_eV": 1.18, "work_of_separation_J_per_m2": 0.97, "shortest_distance_across_A": 1.77, "interface_dipole_eV": 1.51}, "standard_errors": {}, "definitions": {"electron_barrier_eV": "The substrate's conduction edge less the Fermi level.", "hole_barrier_eV": "The Fermi level less the substrate's valence edge.", "work_of_separation_J_per_m2": "The energy to part the interface into two relaxed slabs, with the film still strained.", "shortest_distance_across_A": "The shortest distance between an atom of the substrate and one of the film.", "interface_dipole_eV": "How far joining raises the film's levels against the substrate's, from where a common vacuum level puts them."}, "search": ["the learned potential PET-MAD, with D3's dispersion, relaxed 32 placings, and has a work of separation of 1.13 J/m² for this one", "Dy₂O₂Te ends, before relaxing and in one cell of its face, in O, Dy₂Te at 0.7 Å, O at 1.4 Å, O at 2.8 Å", "TiSi₂ ends, before relaxing and in one cell of its face, in Si, Si at 0.4 Å, Ti₂ at 1.2 Å, Si at 1.9 Å", "the potential has no spin, and was given Y in place of Dy"], "other_endings": [], "bonding": "shortest distance across 1.77 Å (Si–O, the film's atom first); contacts within 1.17 times their covalent radii and 0.7 Å of both atoms' shortest: Si–O 2.3 per nm² at 1.77–1.78 Å, Si–Te 0.8 per nm² at 2.62 Å, Si–Dy 4.5 per nm² at 2.81–3.25 Å, Ti–Te 0.8 per nm² at 3.17 Å, Ti–Dy 2.3 per nm² at 3.42–3.89 Å", "structure": {"cell_A": [[7.797, 0.0, 0.0], [-3.899, 17.023, 0.0], [0.0, 0.0, 48.0]], "symbols": "O Dy Te Dy O O Dy Te Dy O O Dy Te Dy O O Dy Te Dy O O Dy Te Dy O O Dy Te Dy O O Dy Te Dy O O Dy Te Dy O O Dy Te Dy O O Dy Te Dy O O Dy Te Dy O O Dy Te Dy O O Dy Te Dy O O Dy Te Dy O O Dy Te Dy O O Dy Te Dy O O Dy Te Dy O O Dy Te Dy O O Dy Te Dy O O Dy Te Dy O O Dy Te Dy O O Dy Te Dy O O Dy Te Dy O O Dy Te Dy O O Dy Te Dy O O Dy Te Dy O O Dy Te Dy O O Dy Te Dy O O Dy Te Dy O O Dy Te Dy O O Dy Te Dy O O Dy Te Dy O Si Si Ti Ti Si Si Si Si Ti Ti Si Si Si Si Ti Ti Si Si Si Si Ti Ti Si Si Si Si Ti Ti Si Si Si Si Ti Ti Si Si Si Si Ti Ti Si Si Si Si Ti Ti Si Si Si Si Ti Ti Si Si Si Si Ti Ti Si Si Si Si Ti Ti Si Si Si Si Ti Ti Si Si Si Si Ti Ti Si Si Si Si Ti Ti Si Si Si Si Ti Ti Si Si Si Si Ti Ti Si Si Si Si Ti Ti Si Si Si Si Ti Ti Si Si Si Si Ti Ti Si Si Si Si Ti Ti Si Si", "substrate_atoms": 160, "positions_from_the_learned_potential_A": [[1.95, 6.58, 6.61], [1.95, 4.47, 7.39], [-0.01, 1.75, 7.27], [-0.0, 7.36, 7.33], [-0.0, 5.29, 8.05], [1.95, 4.0, 9.51], [1.95, 1.83, 10.07], [1.95, 7.58, 10.11], [-0.0, 4.77, 10.25], [-0.0, 2.64, 10.86], [1.95, 1.29, 12.26], [0.0, 7.68, 12.93], [1.95, 4.88, 12.97], [-0.0, 2.08, 13.01], [1.95, 8.47, 13.68], [0.0, 7.13, 15.1], [0.0, 5.0, 15.77], [1.95, 2.2, 15.8], [1.95, 7.92, 15.84], [1.95, 5.79, 16.51], [0.0, 4.45, 17.93], [0.0, 2.32, 18.6], [-0.0, 8.04, 18.64], [1.95, 5.24, 18.67], [1.95, 3.11, 19.34], [0.0, 1.77, 20.76], [1.95, 8.15, 21.43], [-0.0, 5.36, 21.47], [1.95, 2.56, 21.51], [1.95, 0.43, 22.18], [1.94, 7.57, 23.58], [1.94, 5.47, 24.27], [-0.04, 2.53, 24.64], [-0.02, 8.37, 24.32], [-0.02, 6.23, 25.0], [1.9, 4.96, 26.51], [1.95, 2.86, 27.19], [-3.86, 16.98, 27.87], [-0.01, 5.88, 27.2], [0.07, 3.66, 28.22], [0.0, 15.09, 6.61], [-0.0, 12.98, 7.39], [-1.96, 10.26, 7.27], [-1.95, 15.87, 7.33], [-1.95, 13.8, 8.05], [0.0, 12.52, 9.51], [-0.0, 10.35, 10.07], [0.0, 16.09, 10.11], [-1.95, 13.28, 10.25], [-1.95, 11.15, 10.86], [0.0, 9.81, 12.26], [-1.95, 16.19, 12.93], [-0.0, 13.39, 12.97], [-1.95, 10.6, 13.01], [-0.0, 16.98, 13.68], [-1.95, 15.64, 15.1], [-1.95, 13.51, 15.77], [-0.0, 10.71, 15.8], [-0.0, 16.43, 15.84], [-0.0, 14.3, 16.51], [-1.95, 12.96, 17.93], [-1.95, 10.83, 18.6], [-1.95, 16.55, 18.64], [-0.0, 13.75, 18.67], [-0.0, 11.62, 19.34], [-1.95, 10.28, 20.76], [0.0, 16.67, 21.43], [-1.95, 13.87, 21.47], [-0.0, 11.07, 21.51], [-0.0, 8.94, 22.18], [0.0, 16.1, 23.59], [0.01, 13.97, 24.25], [-1.94, 11.2, 24.24], [-1.92, 16.91, 24.34], [-1.93, 14.79, 25.04], [0.05, 13.34, 26.43], [-0.06, 11.16, 27.05], [5.84, 8.5, 26.99], [-1.92, 14.09, 27.18], [-1.94, 11.96, 27.57], [5.85, 6.58, 6.61], [5.85, 4.47, 7.39], [3.89, 1.75, 7.27], [3.9, 7.36, 7.33], [3.9, 5.29, 8.05], [5.85, 4.0, 9.51], [5.85, 1.83, 10.07], [5.85, 7.58, 10.11], [3.9, 4.77, 10.25], [3.9, 2.64, 10.86], [5.85, 1.29, 12.26], [3.9, 7.68, 12.93], [5.85, 4.88, 12.97], [3.9, 2.08, 13.01], [5.85, 8.47, 13.68], [3.9, 7.13, 15.1], [3.9, 5.0, 15.77], [5.85, 2.2, 15.8], [5.85, 7.92, 15.84], [5.85, 5.79, 16.51], [3.9, 4.45, 17.93], [3.9, 2.32, 18.6], [3.9, 8.04, 18.64], [5.85, 5.24, 18.67], [5.85, 3.11, 19.34], [3.9, 1.77, 20.76], [5.85, 8.15, 21.43], [3.9, 5.36, 21.47], [5.85, 2.56, 21.51], [5.85, 0.43, 22.18], [5.84, 7.56, 23.56], [5.84, 5.46, 24.29], [3.86, 2.73, 24.33], [3.9, 8.38, 24.32], [3.9, 6.24, 24.98], [5.87, 4.95, 26.56], [5.85, 2.89, 27.33], [3.97, 0.15, 27.02], [3.88, 5.92, 27.15], [3.84, 3.74, 27.86], [3.9, 15.09, 6.61], [3.9, 12.98, 7.39], [1.94, 10.26, 7.27], [1.95, 15.87, 7.33], [1.95, 13.8, 8.05], [3.9, 12.52, 9.51], [3.9, 10.35, 10.07], [3.9, 16.09, 10.11], [1.95, 13.28, 10.25], [1.95, 11.15, 10.86], [3.9, 9.81, 12.26], [1.95, 16.19, 12.93], [3.9, 13.39, 12.97], [1.95, 10.6, 13.01], [3.9, 16.98, 13.68], [1.95, 15.64, 15.1], [1.95, 13.51, 15.77], [3.9, 10.71, 15.8], [3.9, 16.43, 15.84], [3.9, 14.3, 16.51], [1.95, 12.96, 17.93], [1.95, 10.83, 18.6], [1.95, 16.55, 18.64], [3.9, 13.75, 18.67], [3.9, 11.62, 19.34], [1.95, 10.28, 20.76], [3.9, 16.67, 21.43], [1.95, 13.87, 21.47], [3.9, 11.07, 21.51], [3.9, 8.94, 22.18], [3.91, 16.14, 23.64], [3.92, 13.99, 24.24], [1.96, 11.18, 24.33], [1.92, 16.92, 24.33], [1.97, 14.8, 25.02], [3.9, 13.37, 26.42], [4.0, 11.18, 26.97], [1.94, 8.49, 27.01], [1.97, 14.09, 27.12], [1.97, 11.82, 27.86], [5.25, 10.16, 41.39], [0.84, 10.93, 41.04], [4.07, 8.09, 40.34], [-0.58, 8.81, 40.11], [1.93, 9.39, 39.51], [5.04, 10.11, 39.08], [-0.59, 10.61, 38.28], [3.17, 7.88, 37.88], [5.65, 8.45, 37.21], [1.06, 9.19, 36.94], [3.55, 9.76, 36.31], [-1.21, 10.46, 35.95], [0.94, 10.96, 35.1], [4.76, 8.24, 34.74], [-0.56, 8.8, 34.08], [2.65, 9.54, 33.84], [5.13, 10.11, 33.16], [0.32, 10.8, 32.77], [3.3, 7.9, 31.96], [-1.44, 8.6, 31.49], [1.08, 9.22, 30.93], [4.18, 9.96, 30.71], [-1.11, 10.5, 30.04], [2.28, 11.39, 29.54], [4.47, 13.56, 41.39], [0.06, 14.34, 41.04], [3.29, 11.49, 40.34], [-1.36, 12.22, 40.11], [1.15, 12.8, 39.51], [4.26, 13.51, 39.08], [-1.36, 14.01, 38.28], [2.39, 11.29, 37.88], [4.87, 11.86, 37.21], [0.28, 12.6, 36.94], [2.77, 13.17, 36.31], [-1.99, 13.87, 35.95], [0.17, 14.36, 35.1], [3.98, 11.64, 34.74], [-1.33, 12.21, 34.11], [1.87, 12.95, 33.86], [4.36, 13.53, 33.21], [-0.44, 14.22, 32.81], [2.48, 11.32, 32.0], [-2.21, 12.03, 31.56], [0.3, 12.61, 31.02], [3.44, 13.34, 30.8], [-1.9, 13.95, 30.13], [1.39, 14.66, 29.8], [3.69, 16.96, 41.39], [3.18, 0.72, 41.04], [2.51, 14.9, 40.34], [-2.14, 15.62, 40.11], [0.37, 16.2, 39.51], [3.48, 16.92, 39.08], [1.75, 0.39, 38.28], [1.61, 14.69, 37.88], [4.09, 15.26, 37.21], [-0.5, 16.0, 36.94], [1.99, 16.57, 36.31], [1.13, 0.25, 35.95], [3.28, 0.74, 35.1], [3.2, 15.06, 34.76], [-2.12, 15.64, 34.11], [1.08, 16.37, 33.86], [3.57, 16.96, 33.19], [2.68, 0.61, 32.8], [1.76, 14.74, 32.06], [-3.02, 15.44, 31.6], [-0.49, 16.01, 31.02], [2.65, 16.75, 30.73], [1.36, 0.29, 30.11], [4.54, 1.05, 29.66], [6.81, 3.35, 41.39], [2.4, 4.12, 41.04], [5.63, 1.28, 40.34], [0.98, 2.0, 40.11], [3.49, 2.58, 39.51], [6.6, 3.3, 39.08], [0.97, 3.8, 38.28], [4.73, 1.08, 37.88], [7.21, 1.65, 37.21], [2.62, 2.38, 36.94], [5.11, 2.95, 36.31], [0.35, 3.65, 35.95], [2.5, 4.15, 35.1], [6.32, 1.45, 34.76], [1.01, 2.02, 34.1], [4.2, 2.75, 33.85], [6.7, 3.33, 33.19], [1.9, 4.03, 32.77], [4.84, 1.09, 32.02], [0.11, 1.81, 31.52], [2.63, 2.37, 31.0], [5.77, 3.06, 30.83], [0.49, 3.68, 29.95], [3.92, 4.19, 29.57], [6.03, 6.75, 41.39], [1.62, 7.53, 41.04], [4.85, 4.69, 40.34], [0.2, 5.41, 40.11], [2.71, 5.99, 39.51], [5.82, 6.7, 39.08], [0.19, 7.2, 38.28], [3.95, 4.48, 37.88], [6.43, 5.05, 37.21], [1.84, 5.79, 36.94], [4.33, 6.36, 36.31], [-0.43, 7.06, 35.95], [1.72, 7.55, 35.1], [5.54, 4.85, 34.74], [0.23, 5.42, 34.1], [3.42, 6.15, 33.84], [5.9, 6.71, 33.13], [1.14, 7.41, 32.76], [4.06, 4.51, 31.99], [-0.64, 5.2, 31.51], [1.9, 5.79, 30.91], [4.98, 6.45, 30.66], [-0.28, 7.04, 30.01], [3.01, 7.9, 29.61]], "relaxed_positions_A": [[1.95, 6.58, 6.61], [1.95, 4.47, 7.39], [-0.01, 1.75, 7.27], [-0.0, 7.36, 7.33], [-0.0, 5.29, 8.05], [1.95, 4.0, 9.51], [1.95, 1.83, 10.07], [1.95, 7.58, 10.11], [-0.0, 4.77, 10.25], [0.0, 2.64, 10.86], [1.95, 1.29, 12.26], [0.0, 7.68, 12.93], [1.95, 4.88, 12.97], [0.0, 2.08, 13.01], [1.95, 8.47, 13.68], [0.0, 7.13, 15.1], [0.0, 5.0, 15.77], [1.95, 2.2, 15.8], [1.95, 7.92, 15.84], [1.95, 5.79, 16.51], [0.0, 4.45, 17.93], [0.0, 2.32, 18.6], [0.0, 8.04, 18.64], [1.95, 5.24, 18.67], [1.95, 3.11, 19.34], [0.0, 1.77, 20.76], [1.95, 8.15, 21.43], [0.0, 5.36, 21.47], [1.95, 2.56, 21.51], [1.95, 0.43, 22.18], [1.95, 7.56, 23.57], [1.95, 5.47, 24.31], [-0.05, 2.52, 24.68], [-0.02, 8.36, 24.32], [-0.0, 6.22, 25.01], [1.94, 4.99, 26.53], [1.99, 2.87, 27.23], [-3.85, 17.01, 27.88], [0.02, 5.9, 27.22], [0.13, 3.72, 28.18], [0.0, 15.09, 6.61], [-0.0, 12.98, 7.39], [-1.96, 10.26, 7.27], [-1.95, 15.87, 7.33], [-1.95, 13.8, 8.05], [0.0, 12.52, 9.51], [-0.0, 10.35, 10.07], [0.0, 16.09, 10.11], [-1.95, 13.28, 10.25], [-1.95, 11.15, 10.86], [0.0, 9.81, 12.26], [-1.95, 16.19, 12.93], [0.0, 13.39, 12.97], [-1.95, 10.6, 13.01], [0.0, 16.98, 13.68], [-1.95, 15.64, 15.1], [-1.95, 13.51, 15.77], [0.0, 10.71, 15.8], [0.0, 16.43, 15.84], [0.0, 14.3, 16.51], [-1.95, 12.96, 17.93], [-1.95, 10.83, 18.6], [-1.95, 16.55, 18.64], [0.0, 13.75, 18.67], [0.0, 11.62, 19.34], [-1.95, 10.28, 20.76], [0.0, 16.67, 21.43], [-1.95, 13.87, 21.47], [0.0, 11.07, 21.51], [0.0, 8.94, 22.18], [0.01, 16.1, 23.58], [0.02, 13.97, 24.28], [-1.91, 11.24, 24.23], [-1.91, 16.91, 24.34], [-1.93, 14.8, 25.04], [0.07, 13.36, 26.43], [-0.06, 11.18, 27.08], [5.84, 8.54, 26.88], [-1.9, 14.12, 27.2], [-1.91, 12.02, 27.61], [5.85, 6.58, 6.61], [5.85, 4.47, 7.39], [3.89, 1.75, 7.27], [3.9, 7.36, 7.33], [3.9, 5.29, 8.05], [5.85, 4.0, 9.51], [5.85, 1.83, 10.07], [5.85, 7.58, 10.11], [3.9, 4.77, 10.25], [3.9, 2.64, 10.86], [5.85, 1.29, 12.26], [3.9, 7.68, 12.93], [5.85, 4.88, 12.97], [3.9, 2.08, 13.01], [5.85, 8.47, 13.68], [3.9, 7.13, 15.1], [3.9, 5.0, 15.77], [5.85, 2.2, 15.8], [5.85, 7.92, 15.84], [5.85, 5.79, 16.51], [3.9, 4.45, 17.93], [3.9, 2.32, 18.6], [3.9, 8.04, 18.64], [5.85, 5.24, 18.67], [5.85, 3.11, 19.34], [3.9, 1.77, 20.76], [5.85, 8.15, 21.43], [3.9, 5.36, 21.47], [5.85, 2.56, 21.51], [5.85, 0.43, 22.18], [5.85, 7.53, 23.54], [5.85, 5.45, 24.33], [3.82, 2.76, 24.26], [3.91, 8.38, 24.32], [3.91, 6.24, 25.01], [5.89, 4.97, 26.59], [5.9, 2.93, 27.48], [3.98, 0.15, 26.98], [3.91, 5.96, 27.18], [3.86, 3.79, 27.89], [3.9, 15.09, 6.61], [3.9, 12.98, 7.39], [1.94, 10.26, 7.27], [1.95, 15.87, 7.33], [1.95, 13.8, 8.05], [3.9, 12.52, 9.51], [3.9, 10.35, 10.07], [3.9, 16.09, 10.11], [1.95, 13.28, 10.25], [1.95, 11.15, 10.86], [3.9, 9.81, 12.26], [1.95, 16.19, 12.93], [3.9, 13.39, 12.97], [1.95, 10.6, 13.01], [3.9, 16.98, 13.68], [1.95, 15.64, 15.1], [1.95, 13.51, 15.77], [3.9, 10.71, 15.8], [3.9, 16.43, 15.84], [3.9, 14.3, 16.51], [1.95, 12.96, 17.93], [1.95, 10.83, 18.6], [1.95, 16.55, 18.64], [3.9, 13.75, 18.67], [3.9, 11.62, 19.34], [1.95, 10.28, 20.76], [3.9, 16.67, 21.43], [1.95, 13.87, 21.47], [3.9, 11.07, 21.51], [3.9, 8.94, 22.18], [3.91, 16.14, 23.63], [3.93, 13.99, 24.27], [2.0, 11.2, 24.31], [1.93, 16.92, 24.33], [1.98, 14.8, 25.02], [3.91, 13.37, 26.45], [4.02, 11.2, 27.1], [1.92, 8.51, 26.98], [1.99, 14.12, 27.14], [1.95, 11.84, 27.91], [5.19, 10.13, 41.46], [0.78, 10.9, 41.11], [4.01, 8.06, 40.41], [-0.64, 8.78, 40.18], [1.87, 9.36, 39.58], [4.98, 10.08, 39.15], [-0.65, 10.58, 38.35], [3.11, 7.86, 37.95], [5.59, 8.42, 37.28], [1.0, 9.16, 37.01], [3.49, 9.73, 36.39], [-1.27, 10.43, 36.03], [0.88, 10.93, 35.18], [4.72, 8.22, 34.77], [-0.58, 8.79, 34.15], [2.6, 9.52, 33.87], [5.11, 10.1, 33.19], [0.3, 10.78, 32.82], [3.26, 7.88, 31.98], [-1.44, 8.59, 31.49], [1.09, 9.2, 30.97], [4.18, 9.94, 30.75], [-1.12, 10.48, 30.04], [2.24, 11.41, 29.6], [4.41, 13.53, 41.46], [0.0, 14.31, 41.11], [3.23, 11.47, 40.41], [-1.42, 12.19, 40.18], [1.09, 12.77, 39.58], [4.2, 13.48, 39.15], [-1.43, 13.98, 38.35], [2.33, 11.26, 37.95], [4.81, 11.83, 37.28], [0.22, 12.57, 37.01], [2.71, 13.14, 36.39], [-2.05, 13.84, 36.03], [0.1, 14.33, 35.18], [3.94, 11.61, 34.79], [-1.36, 12.2, 34.17], [1.82, 12.93, 33.89], [4.33, 13.51, 33.24], [-0.47, 14.2, 32.86], [2.46, 11.3, 32.02], [-2.22, 12.01, 31.54], [0.31, 12.6, 31.08], [3.43, 13.33, 30.85], [-1.92, 13.94, 30.15], [1.34, 14.63, 29.82], [3.63, 16.94, 41.46], [3.12, 0.69, 41.11], [2.45, 14.87, 40.41], [-2.2, 15.59, 40.18], [0.31, 16.17, 39.58], [3.42, 16.89, 39.15], [1.69, 0.36, 38.35], [1.55, 14.66, 37.95], [4.03, 15.23, 37.28], [-0.56, 15.97, 37.01], [1.93, 16.54, 36.39], [1.07, 0.22, 36.03], [3.22, 0.71, 35.18], [3.15, 15.03, 34.79], [-2.15, 15.61, 34.17], [1.03, 16.34, 33.9], [3.53, 16.95, 33.21], [2.66, 0.6, 32.86], [1.72, 14.72, 32.07], [-3.04, 15.43, 31.6], [-0.48, 16.0, 31.07], [2.64, 16.73, 30.76], [1.35, 0.3, 30.13], [4.47, 1.07, 29.72], [6.75, 3.32, 41.46], [2.34, 4.1, 41.11], [5.57, 1.25, 40.41], [0.92, 1.98, 40.18], [3.43, 2.55, 39.58], [6.54, 3.27, 39.15], [0.91, 3.77, 38.35], [4.67, 1.05, 37.95], [7.15, 1.62, 37.28], [2.56, 2.35, 37.01], [5.04, 2.92, 36.39], [0.29, 3.63, 36.03], [2.44, 4.12, 35.18], [6.27, 1.42, 34.79], [0.98, 1.99, 34.17], [4.16, 2.73, 33.88], [6.7, 3.31, 33.22], [1.86, 4.0, 32.84], [4.81, 1.07, 32.06], [0.09, 1.8, 31.51], [2.61, 2.37, 31.04], [5.74, 3.06, 30.89], [0.39, 3.67, 29.93], [3.85, 4.19, 29.63], [5.97, 6.72, 41.46], [1.56, 7.5, 41.11], [4.79, 4.66, 40.41], [0.14, 5.38, 40.18], [2.65, 5.96, 39.58], [5.76, 6.67, 39.15], [0.13, 7.17, 38.35], [3.89, 4.45, 37.95], [6.37, 5.02, 37.28], [1.78, 5.76, 37.01], [4.26, 6.33, 36.39], [-0.49, 7.03, 36.03], [1.66, 7.52, 35.18], [5.5, 4.83, 34.78], [0.2, 5.4, 34.17], [3.37, 6.13, 33.88], [5.88, 6.7, 33.18], [1.11, 7.39, 32.81], [4.0, 4.49, 32.01], [-0.67, 5.18, 31.53], [1.88, 5.74, 30.95], [4.96, 6.44, 30.72], [-0.31, 7.03, 30.03], [2.97, 7.84, 29.65]], "largest_force_eV_per_A": 0.072}, "run_times": ["structure search with the learned potential PET-MAD and D3 (280 atoms): 355 s on 16 vCPUs (Intel Xeon).", "r²SCAN+rVV10 potentials and edges of a bulk crystal in our DFT code (5 atoms): 16 s on 16 vCPUs (AMD EPYC).", "HSE06 band edges of a bulk crystal in our DFT code (5 atoms): 61 s on 16 vCPUs (AMD EPYC).", "r²SCAN+rVV10 relaxation of a slab in our DFT code, 3 runs (120 to 280 atoms): 208 to 1,714 s each on 16 vCPUs (Intel Xeon).", "r²SCAN+rVV10 single point of a slab in our DFT code (280 atoms): 486 s on 60 vCPUs (Intel Xeon).", "r²SCAN+rVV10 single point of a slab in our DFT code, 2 runs (120 to 160 atoms): 94 to 173 s each on 16 vCPUs (Intel Xeon)."]}